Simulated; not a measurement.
{"material": "P-43m Cu₃VS₄(100) on F-43m BN(110)", "family": "junctions of semiconductors and insulators", "design": {"substrate": "BN F-43m", "film": "Cu3VS4", "fit": 1}, "method": "One abrupt interface between two stoichiometric slabs in vacuum, at 0 K, with the film strained to the substrate. Indices are on the axes of each space group's standard setting. Each crystal was relaxed beforehand in r²SCAN+rVV10 in VASP. The learned potential PET-MAD ranked its faces and endings, and with D3 chose the arrangement, and but for magnetic metals and some other magnets set the film's thinning and inner displacements and each slab's far face, which DFT holds as they are. r²SCAN+rVV10 in our DFT code (PAW, 480 eV, dipole correction) relaxed up to 6 Å on each side of the interface, and the same atoms of each slab alone, for up to three pairs of endings. The values are those of the pair with the highest work of separation less the cost of its two cuts, which is the potential's less what the bare slabs gain in DFT. That pair's bare film is then compared, by its shape, with a table, made once beforehand, of the substrates that this library's calculations relaxed for the same cut of its face. Here the most like of them lies clearly above the lowest in a cell that tiles this one, of those with no more paired anions. So the film is also started from that lowest slab, strained to fit, and relaxed and run in the same way as the search's. It ends 0.25 J/m² lower, so the work of separation, the film's bare levels and the dipole are that film's. The field that carries the film's band edges to the interface in the joined cell is still fitted with the search's own film. Band edges are those of the unstrained bulk crystals in HSE06, plus any spin–orbit shift, lined up by the atoms' potentials in each slab's middle, and followed to the interface along any field there. The spin–orbit shifts of Cu₃VS₄ are from r²SCAN in VASP.", "check_against_measurements": {"summary": "The valence offsets were compared with published measurements on 103 pairs, whatever face was measured, and the conduction offsets on 40, many of them derived from measured gaps. They were 0.91 and 0.93 eV off (root mean square). Half of the valence offsets were within 0.38 eV, but 19 missed by over 1 eV, and the worst by 3.9 eV. Sorted afterwards, those with a face that is said to be made neutral by a partly filled plane, or with a warning of a field, did no better than predicting no change, and those with a gap of over 6 eV were about 1.2 eV off. The work and the dipole are unchecked. About a fifth of the library was added after this comparison: most of its magnets, ordered alloys and semimetals, every crystal of over 24 atoms, and those with Pr, Nd or a noble gas.", "properties": {"valence offset": {"bar": "missed, with a mean error in a change of 0.92 eV, against a bar of 0.35 and 1.76 for predicting no change", "least_change_taken_as_resolved": "0.95 eV"}, "conduction offset": {"bar": "missed, with a mean error in a change of 0.70 eV, against a bar of 0.35 and 1.42 for predicting no change", "least_change_taken_as_resolved": "0.95 eV"}}}, "known_limit": "Our DFT code often warns that a k-mesh, which is shifted off Γ, lacks the crystal's symmetry. For 107 bulk crystals with that warning, the HSE06 gaps were within 0.1 eV of VASP's. Its effect on the slabs is untested.", "warnings": ["Nothing tests how far the two crystals would react in time, or whether this interface could be grown. Other faces, endings or oxygen contents can give very different values."], "caution": "Some of these results are doubtful; see the notes after them.", "substrate": {"formula": "BN", "space_group": "F-43m", "lattice_lengths_A": [3.611, 3.611, 3.611], "face": "(110)", "cells_in_the_ending": 1, "outer_planes_before_relaxing": "BN, BN at 1.3 Å, BN at 2.6 Å", "on_the_relaxed_bare_face": "each element's outermost atom lies at a depth of 0.0 Å for N and 0.2 Å for B", "hse06_gap_eV": 5.79, "r2scan_rvv10_gap_without_spin_orbit_coupling_eV": 4.96, "spin_orbit_coupling_included": false, "bare_ionisation_energy_eV": 7.97, "bare_electron_affinity_eV": 2.18}, "film": {"formula": "Cu3VS4", "space_group": "P-43m", "lattice_lengths_A": [5.342, 5.342, 5.342], "face": "(100)", "cells_in_the_ending": 2, "outer_planes_before_relaxing": "Cu, S₄ at 1.4 Å, Cu₄V₂ at 2.7 Å", "on_the_relaxed_bare_face": "each element's outermost atom lies at a depth of 0.0 Å for S, 1.3 Å for Cu and 1.3 Å for V", "note": "The lattice lengths are the unstrained crystal's, and the bare levels the strained film's.", "hse06_gap_eV": 2.0, "r2scan_rvv10_gap_without_spin_orbit_coupling_eV": 1.19, "spin_orbit_coupling_included": true, "bare_ionisation_energy_eV": 6.44, "bare_electron_affinity_eV": 4.44}, "fit": "2 cells of Cu₃VS₄(100) on 6 of BN(110), with [011] along [001], in 55.3 Å² and 212 atoms; the film is strained by +1.4% and −4.4% in the plane and +0.8% along its normal", "values": {"valence_offset_eV": null, "conduction_offset_eV": null, "work_of_separation_J_per_m2": 0.5, "shortest_distance_across_A": 1.92, "interface_dipole_eV": null, "alignment": null}, "standard_errors": {}, "definitions": {"valence_offset_eV": "The film's valence edge less the substrate's.", "conduction_offset_eV": "The film's conduction edge less the substrate's.", "work_of_separation_J_per_m2": "The energy to part the interface into two relaxed slabs, with the film still strained.", "shortest_distance_across_A": "The shortest distance between an atom of the substrate and one of the film.", "interface_dipole_eV": "How far joining raises the film's levels against the substrate's, from where a common vacuum level puts them."}, "search": ["the learned potential PET-MAD, with D3's dispersion, relaxed 32 placings, and has a work of separation of 0.80 J/m² for this one, against its own bare slabs", "BN ends, before relaxing and in one cell of its face, in BN, BN at 1.3 Å, BN at 2.6 Å", "Cu₃VS₄(100) is made neutral by a partly filled outer plane, and ends, before relaxing and in 2 cells of its face, in Cu, S₄ at 1.4 Å, Cu₄V₂ at 2.7 Å"], "other_endings": [], "bonding": "shortest distance across 1.92 Å (Cu–N, the film's atom first); contacts within 1.17 times their covalent radii and 0.7 Å of both atoms' shortest: Cu–N 1.8 per nm² at 1.92 Å", "structure": {"cell_A": [[0.0, 7.221, 0.0], [-7.659, 0.0, 0.0], [0.0, 0.0, 56.0]], "symbols": "B N B N B N B N B N B N B N B N B N B N B N B N B N B N B N B N B N B N B N B N B N B N B N B N B N B N B N B N B N B N B N B N B N B N B N B N B N B N B N B N B N B N B N B N B N B N B N B N B N B N B N B N B N B N B N B N B N B N B N B N B N B N B N B N B N B N Cu S S S S Cu Cu V Cu Cu V S S S S Cu Cu S S S S Cu Cu V Cu Cu V S S S S Cu Cu S S S S Cu Cu V Cu Cu V S S S S Cu Cu S S S S Cu Cu V Cu Cu V S S S S Cu Cu S S S S Cu Cu V Cu Cu V S S S S Cu", "substrate_atoms": 132, "positions_from_the_learned_potential_A": [[-5.11, 3.42, 7.73], [-3.83, 2.76, 7.52], [-3.83, 1.8, 8.74], [-5.11, 0.92, 8.76], [-5.11, 7.22, 10.08], [-3.83, 2.71, 10.06], [-3.83, 1.81, 11.33], [-5.11, 0.9, 11.33], [-5.11, 3.61, 12.61], [-3.83, 2.71, 12.61], [-3.83, 1.81, 13.88], [-5.11, 0.9, 13.88], [-5.11, 0.0, 15.16], [-3.83, 2.71, 15.16], [-3.83, 1.81, 16.44], [-5.11, 0.9, 16.44], [-5.11, 7.22, 17.69], [-3.83, 2.71, 17.71], [-3.83, 1.8, 19.02], [-5.11, 0.93, 19.03], [-5.11, 7.04, 20.06], [-3.83, 2.78, 20.26], [-5.11, 7.03, 7.73], [-3.83, 6.38, 7.52], [-3.83, 5.41, 8.74], [-5.11, 4.53, 8.76], [-5.11, 3.61, 10.08], [-3.83, 6.32, 10.06], [-3.83, 5.42, 11.33], [-5.11, 4.51, 11.33], [-5.11, 7.22, 12.61], [-3.83, 6.32, 12.61], [-3.83, 5.42, 13.88], [-5.11, 4.51, 13.88], [-5.11, 3.61, 15.16], [-3.83, 6.32, 15.16], [-3.83, 5.42, 16.44], [-5.11, 4.51, 16.44], [-5.11, 3.61, 17.69], [-3.83, 6.32, 17.71], [-3.83, 5.42, 19.02], [-5.11, 4.54, 19.02], [-5.11, 3.44, 20.05], [-3.83, 6.38, 20.26], [-2.55, 3.42, 7.73], [-1.28, 2.76, 7.52], [-1.28, 1.8, 8.74], [-2.55, 0.92, 8.76], [-2.55, 7.22, 10.08], [-1.28, 2.71, 10.06], [-1.28, 1.81, 11.33], [-2.55, 0.9, 11.33], [-2.55, 3.61, 12.61], [-1.28, 2.71, 12.61], [-1.28, 1.81, 13.88], [-2.55, 0.9, 13.88], [-2.55, 0.0, 15.16], [-1.28, 2.71, 15.16], [-1.28, 1.81, 16.44], [-2.55, 0.9, 16.44], [-2.55, 7.22, 17.69], [-1.28, 2.71, 17.71], [-1.28, 1.79, 18.99], [-2.55, 0.93, 19.02], [-2.55, 7.03, 20.04], [-1.28, 2.78, 20.24], [-2.55, 7.03, 7.73], [-1.28, 6.38, 7.52], [-1.28, 5.41, 8.74], [-2.55, 4.53, 8.76], [-2.55, 3.61, 10.08], [-1.28, 6.32, 10.06], [-1.28, 5.42, 11.33], [-2.55, 4.51, 11.33], [-2.55, 7.22, 12.61], [-1.28, 6.32, 12.61], [-1.28, 5.42, 13.88], [-2.55, 4.51, 13.88], [-2.55, 3.61, 15.16], [-1.28, 6.32, 15.16], [-1.28, 5.42, 16.44], [-2.55, 4.51, 16.44], [-2.56, 3.61, 17.68], [-1.28, 6.32, 17.71], [-1.28, 5.42, 19.01], [-2.55, 4.54, 19.01], [-2.58, 3.45, 20.01], [-1.28, 6.37, 20.25], [-0.0, 3.42, 7.73], [-6.38, 2.76, 7.52], [-6.38, 1.8, 8.74], [-0.0, 0.92, 8.76], [-7.66, 7.22, 10.08], [-6.38, 2.71, 10.06], [-6.38, 1.81, 11.33], [-7.66, 0.9, 11.33], [0.0, 3.61, 12.61], [-6.38, 2.71, 12.61], [-6.38, 1.81, 13.88], [-7.66, 0.9, 13.88], [-7.66, 0.0, 15.16], [-6.38, 2.71, 15.16], [-6.38, 1.81, 16.44], [0.0, 0.9, 16.44], [-7.66, 7.22, 17.68], [-6.38, 2.71, 17.71], [-6.38, 1.8, 19.02], [-0.0, 0.93, 19.02], [-7.66, 7.03, 20.04], [-6.39, 2.78, 20.26], [-0.0, 7.03, 7.73], [-6.38, 6.38, 7.52], [-6.38, 5.41, 8.74], [-0.0, 4.53, 8.76], [-7.66, 3.61, 10.08], [-6.38, 6.32, 10.06], [-6.38, 5.42, 11.33], [-7.66, 4.51, 11.33], [0.0, 7.22, 12.61], [-6.38, 6.32, 12.61], [-6.38, 5.42, 13.88], [-7.66, 4.51, 13.88], [-7.66, 3.61, 15.16], [-6.38, 6.32, 15.16], [-6.38, 5.42, 16.44], [0.0, 4.51, 16.44], [-7.66, 3.61, 17.68], [-6.38, 6.32, 17.71], [-6.38, 5.42, 19.02], [-7.66, 4.54, 19.01], [-7.64, 3.45, 20.01], [-6.38, 6.37, 20.26], [-5.12, 5.88, 48.48], [-3.29, 5.88, 47.32], [-6.94, 5.88, 47.32], [-7.2, 2.27, 47.36], [-3.04, 2.27, 47.36], [-3.23, 4.04, 45.98], [-3.22, 0.5, 45.98], [-5.12, 5.88, 45.99], [-7.01, 0.5, 45.99], [-7.01, 4.04, 45.98], [-1.29, 2.27, 46.09], [-5.12, 0.44, 44.73], [-5.12, 4.09, 44.73], [-1.29, 4.05, 44.77], [-1.28, 0.48, 44.77], [-5.11, 5.88, 43.33], [-1.28, 2.27, 43.36], [-3.32, 5.88, 41.95], [-6.9, 5.88, 41.95], [-7.15, 2.27, 41.95], [-3.07, 2.27, 41.95], [-3.2, 4.07, 40.6], [-3.19, 0.46, 40.6], [-5.11, 5.88, 40.66], [-7.03, 0.46, 40.6], [-7.02, 4.07, 40.6], [-1.28, 2.27, 40.66], [-5.11, 0.44, 39.37], [-5.11, 4.09, 39.37], [-1.28, 4.05, 39.37], [-1.28, 0.48, 39.37], [-5.11, 5.88, 37.97], [-1.28, 2.27, 37.97], [-3.32, 5.88, 36.57], [-6.9, 5.88, 36.56], [-7.15, 2.27, 36.57], [-3.07, 2.27, 36.56], [-3.2, 4.07, 35.22], [-3.19, 0.46, 35.22], [-5.11, 5.88, 35.28], [-7.03, 0.46, 35.22], [-7.02, 4.07, 35.22], [-1.28, 2.27, 35.28], [-5.11, 0.44, 33.99], [-5.11, 4.09, 33.98], [-1.28, 4.05, 33.99], [-1.28, 0.48, 33.98], [-5.11, 5.88, 32.58], [-1.28, 2.27, 32.58], [-3.32, 5.88, 31.18], [-6.9, 5.88, 31.18], [-7.15, 2.27, 31.18], [-3.07, 2.27, 31.18], [-3.2, 4.07, 29.84], [-3.19, 0.46, 29.84], [-5.11, 5.88, 29.9], [-7.03, 0.46, 29.84], [-7.02, 4.07, 29.84], [-1.28, 2.27, 29.9], [-5.11, 0.44, 28.6], [-5.11, 4.09, 28.6], [-1.28, 4.05, 28.6], [-1.28, 0.48, 28.6], [-5.11, 5.88, 27.18], [-1.28, 2.27, 27.22], [-3.33, 5.87, 25.76], [-6.89, 5.87, 25.76], [-7.13, 2.27, 25.85], [-3.08, 2.27, 25.84], [-3.25, 4.03, 24.44], [-3.25, 0.5, 24.46], [-5.11, 5.89, 24.44], [-6.96, 0.51, 24.47], [-6.96, 4.03, 24.43], [-1.28, 2.26, 24.59], [-5.11, 0.43, 23.18], [-5.11, 4.15, 23.14], [-1.28, 4.04, 23.29], [-1.27, 0.42, 23.31], [-1.28, 2.17, 22.05]], "relaxed_positions_A": [[-5.11, 3.42, 7.73], [-3.83, 2.76, 7.52], [-3.83, 1.8, 8.74], [-5.11, 0.92, 8.76], [-5.11, 7.22, 10.08], [-3.83, 2.71, 10.06], [-3.83, 1.81, 11.33], [-5.11, 0.9, 11.33], [-5.11, 3.61, 12.61], [-3.83, 2.71, 12.61], [-3.83, 1.81, 13.88], [-5.11, 0.9, 13.88], [-5.11, 0.0, 15.16], [-3.83, 2.71, 15.16], [-3.83, 1.81, 16.44], [-5.11, 0.9, 16.44], [-5.11, 7.21, 17.7], [-3.83, 2.7, 17.71], [-3.83, 1.79, 19.05], [-5.11, 0.91, 19.04], [-5.11, 7.04, 20.1], [-3.82, 2.76, 20.26], [-5.11, 7.03, 7.73], [-3.83, 6.38, 7.52], [-3.83, 5.41, 8.74], [-5.11, 4.53, 8.76], [-5.11, 3.61, 10.08], [-3.83, 6.32, 10.06], [-3.83, 5.42, 11.33], [-5.11, 4.51, 11.33], [-5.11, 7.22, 12.61], [-3.83, 6.32, 12.61], [-3.83, 5.42, 13.88], [-5.11, 4.51, 13.88], [-5.11, 3.61, 15.16], [-3.83, 6.32, 15.16], [-3.83, 5.42, 16.44], [-5.11, 4.51, 16.44], [-5.1, 3.6, 17.7], [-3.84, 6.31, 17.71], [-3.83, 5.41, 19.04], [-5.11, 4.53, 19.03], [-5.11, 3.44, 20.09], [-3.83, 6.36, 20.25], [-2.55, 3.42, 7.73], [-1.28, 2.76, 7.52], [-1.28, 1.8, 8.74], [-2.55, 0.92, 8.76], [-2.55, 7.22, 10.08], [-1.28, 2.71, 10.06], [-1.28, 1.81, 11.33], [-2.55, 0.9, 11.33], [-2.55, 3.61, 12.61], [-1.28, 2.71, 12.61], [-1.28, 1.81, 13.88], [-2.55, 0.9, 13.88], [-2.55, 0.0, 15.16], [-1.28, 2.71, 15.16], [-1.28, 1.81, 16.44], [-2.55, 0.9, 16.44], [-2.56, 7.21, 17.7], [-1.28, 2.7, 17.71], [-1.28, 1.78, 19.01], [-2.55, 0.91, 19.02], [-2.55, 7.03, 20.07], [-1.28, 2.77, 20.23], [-2.55, 7.03, 7.73], [-1.28, 6.38, 7.52], [-1.28, 5.41, 8.74], [-2.55, 4.53, 8.76], [-2.55, 3.61, 10.08], [-1.28, 6.32, 10.06], [-1.28, 5.42, 11.33], [-2.55, 4.51, 11.33], [-2.55, 7.22, 12.61], [-1.28, 6.32, 12.61], [-1.28, 5.42, 13.88], [-2.55, 4.51, 13.88], [-2.55, 3.61, 15.16], [-1.28, 6.32, 15.16], [-1.28, 5.42, 16.44], [-2.55, 4.51, 16.44], [-2.56, 3.6, 17.69], [-1.28, 6.31, 17.7], [-1.27, 5.41, 19.03], [-2.55, 4.53, 19.0], [-2.58, 3.45, 20.03], [-1.28, 6.35, 20.24], [-0.0, 3.42, 7.73], [-6.38, 2.76, 7.52], [-6.38, 1.8, 8.74], [-0.0, 0.92, 8.76], [-7.66, 7.22, 10.08], [-6.38, 2.71, 10.06], [-6.38, 1.81, 11.33], [-7.66, 0.9, 11.33], [0.0, 3.61, 12.61], [-6.38, 2.71, 12.61], [-6.38, 1.81, 13.88], [-7.66, 0.9, 13.88], [-7.66, 0.0, 15.16], [-6.38, 2.71, 15.16], [-6.38, 1.81, 16.44], [0.0, 0.9, 16.44], [-7.66, 7.21, 17.7], [-6.38, 2.7, 17.71], [-6.38, 1.79, 19.05], [-0.0, 0.91, 19.02], [-7.66, 7.03, 20.07], [-6.39, 2.76, 20.26], [-0.0, 7.03, 7.73], [-6.38, 6.38, 7.52], [-6.38, 5.41, 8.74], [-0.0, 4.53, 8.76], [-7.66, 3.61, 10.08], [-6.38, 6.32, 10.06], [-6.38, 5.42, 11.33], [-7.66, 4.51, 11.33], [0.0, 7.22, 12.61], [-6.38, 6.32, 12.61], [-6.38, 5.42, 13.88], [-7.66, 4.51, 13.88], [-7.66, 3.61, 15.16], [-6.38, 6.32, 15.16], [-6.38, 5.42, 16.44], [0.0, 4.51, 16.44], [-7.65, 3.6, 17.69], [-6.38, 6.31, 17.71], [-6.38, 5.41, 19.04], [-7.66, 4.53, 19.0], [-7.63, 3.45, 20.03], [-6.39, 6.36, 20.26], [-5.11, 5.9, 48.47], [-3.29, 5.9, 47.31], [-6.94, 5.9, 47.31], [-7.19, 2.29, 47.35], [-3.04, 2.29, 47.35], [-3.22, 4.06, 45.97], [-3.22, 0.52, 45.97], [-5.11, 5.9, 45.98], [-7.0, 0.53, 45.98], [-7.01, 4.06, 45.97], [-1.28, 2.29, 46.08], [-5.11, 0.47, 44.72], [-5.11, 4.12, 44.72], [-1.28, 4.08, 44.76], [-1.28, 0.51, 44.76], [-5.11, 5.91, 43.32], [-1.28, 2.3, 43.35], [-3.32, 5.9, 41.94], [-6.9, 5.9, 41.94], [-7.15, 2.29, 41.94], [-3.07, 2.29, 41.94], [-3.19, 4.1, 40.59], [-3.19, 0.48, 40.59], [-5.11, 5.9, 40.65], [-7.02, 0.48, 40.59], [-7.02, 4.09, 40.59], [-1.28, 2.29, 40.65], [-5.11, 0.47, 39.36], [-5.11, 4.12, 39.36], [-1.28, 4.08, 39.36], [-1.28, 0.51, 39.36], [-5.11, 5.9, 37.95], [-1.28, 2.29, 37.95], [-3.32, 5.9, 36.56], [-6.9, 5.9, 36.55], [-7.15, 2.29, 36.56], [-3.07, 2.29, 36.55], [-3.19, 4.1, 35.21], [-3.19, 0.48, 35.21], [-5.11, 5.9, 35.27], [-7.02, 0.48, 35.21], [-7.02, 4.09, 35.21], [-1.28, 2.29, 35.27], [-5.11, 0.47, 33.98], [-5.11, 4.12, 33.97], [-1.28, 4.08, 33.98], [-1.28, 0.51, 33.97], [-5.11, 5.9, 32.57], [-1.28, 2.29, 32.57], [-3.32, 5.9, 31.17], [-6.9, 5.9, 31.17], [-7.15, 2.29, 31.17], [-3.07, 2.29, 31.17], [-3.19, 4.1, 29.83], [-3.19, 0.48, 29.82], [-5.11, 5.9, 29.89], [-7.02, 0.48, 29.83], [-7.02, 4.09, 29.82], [-1.28, 2.29, 29.89], [-5.11, 0.47, 28.59], [-5.11, 4.12, 28.59], [-1.28, 4.08, 28.59], [-1.28, 0.51, 28.59], [-5.11, 5.9, 27.17], [-1.28, 2.3, 27.22], [-3.33, 5.9, 25.75], [-6.89, 5.9, 25.75], [-7.13, 2.3, 25.83], [-3.09, 2.3, 25.83], [-3.25, 4.07, 24.43], [-3.26, 0.53, 24.46], [-5.11, 5.92, 24.43], [-6.96, 0.53, 24.46], [-6.96, 4.07, 24.43], [-1.28, 2.29, 24.59], [-5.11, 0.48, 23.16], [-5.11, 4.17, 23.13], [-1.28, 4.07, 23.28], [-1.28, 0.46, 23.3], [-1.28, 2.2, 22.06]], "largest_force_eV_per_A": 0.172}, "notes_on_the_results": {"warnings": ["The slab of Cu₃VS₄ carries a field. The values are less sure for that.", "Cu₃VS₄'s bare levels, and so the dipole, are those of its partly filled plane, and may be far from a real surface's. So may the line-up, where the crystals hardly bond.", "Alone, the slab of Cu₃VS₄ has rearranged, moving an atom of Cu by 3.7 Å. Its bare levels are that slab's, and the work is measured against it.", "The joined cell is the search's own, and wasn't started again from the lower bare film, so it may not be the lowest. A lower one would have a higher work, and could have another line-up and dipole.", "The comparison with measurements had each search's own bare slabs and joined cell, so it doesn't test a work that is found this way."], "why_null": "Values of valence_offset_eV, conduction_offset_eV, interface_dipole_eV and alignment that aren't known to be sound are left out."}, "run_times": ["structure search with the learned potential PET-MAD and D3 (212 atoms): 928 s on 16 vCPUs (AMD EPYC).", "r²SCAN+rVV10 potentials and edges of a bulk crystal in our DFT code, 2 runs (2 to 8 atoms): 5 to 8 s each on 16 vCPUs (AMD EPYC).", "HSE06 band edges of a bulk crystal in our DFT code, 2 runs (2 to 8 atoms): 6 to 13 s each on 16 vCPUs (AMD EPYC).", "r²SCAN+rVV10 relaxation of a slab in our DFT code, 3 runs (80 to 212 atoms): 75 to 811 s each on 16 vCPUs (AMD EPYC).", "r²SCAN+rVV10 single point of a slab in our DFT code, 3 runs (80 to 212 atoms): 54 to 315 s each on 16 vCPUs (AMD EPYC).", "r²SCAN+rVV10 relaxation of the film that starts from the table's slab in our DFT code (80 atoms): 121 s on 16 vCPUs (Intel Xeon).", "r²SCAN+rVV10 single point of the film that starts from the table's slab in our DFT code (80 atoms): 233 s on 16 vCPUs (Intel Xeon).", "HSE06 band edges of BN, at listed points and over the zone, in our DFT code (2 atoms): 7 s on 16 vCPUs (AMD EPYC).", "HSE06 band edges of Cu₃VS₄, at listed points and over the zone, in our DFT code (8 atoms): 15 s on 16 vCPUs (Intel Xeon)."]}